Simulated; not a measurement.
{"formula": "Ba2PN3", "space_group": "Cmcm", "property": "relaxed structure and formation energy", "method": {"name": "r²SCAN", "program": "dft", "known_error": "On compounds other than oxides and halides in our tests, it missed measured formation enthalpies by 0.06 eV per atom and volumes by 1.6% on average. Its competing phases and elements may have used any of our builds. Put on one zero, their energies agreed within 0.13 meV per atom in nine of ten, but about one magnetic run in fifty ended in another state."}, "notes": ["A learned potential took the relaxation's first steps, and DFT finished it. No distortion of lower symmetry was looked for, except any that an order of spins or orbitals brings, so the crystal may be unstable against one.", "The hull is built from a list of measured and predicted phases of these elements, in the same method. Most of those were relaxed by a learned potential and then loosely by DFT, which in a few left the potential's cell as it was.", "A label such as N1 counts that element's sites, in the structure's order.", "The formation energy is relative to bcc Ba, black P (measured enthalpies usually start from red P or else from white P, which lies higher) and N₂ molecules.", "The gap in r²SCAN is typically 20 to 30% too narrow, by our tests."], "structure": {"cell": {"a": 12.145, "b": 6.192, "c": 5.508}, "sites": [["Ba", "8g", 0.1491, 0.267, 0.25], ["P", "4c", 0, 0.8329, 0.25], ["N", "4a", 0, 0, 0], ["N", "8g", 0.1165, 0.7049, 0.25]], "relaxed_in": "r²SCAN", "before_relaxation": {"source": "a guess, made by putting other elements into another crystal's structure, and relaxing or resizing it with learned potentials", "space_group": "Cmcm", "cell": {"a": 12.007, "b": 6.206, "c": 5.516}, "sites": [["Ba", "8g", 0.1488, 0.2707, 0.25], ["P", "4c", 0, 0.8345, 0.25], ["N", "4a", 0, 0, 0], ["N", "8g", 0.1173, 0.7044, 0.25]]}}, "values": {"formation_energy_eV_per_atom": -1.013, "energy_above_hull_meV_per_atom": 99, "cohesive_energy_eV_per_atom": 4.65, "band_gap_eV": 1.87, "gap_is_direct": false, "least_direct_gap_eV": 1.95, "density_g_per_cm3": 5.57, "volume_Å3_per_atom": 17.26, "magnetic_order": "none", "dimensions_of_bonding": 3, "is_polar": false, "nearest_neighbours_Å": {"P–N": 1.62, "Ba–N": 2.74}, "neighbours": {"Ba": "6 N at 2.74 to 2.87 Å [1 more N at 3.50 Å]", "P": "4 N (2 at 1.62 and 2 at 1.72 Å)", "N1": "2 P at 1.72 Å (180° apart) and 4 Ba at 2.81 Å", "N2": "1 P at 1.62 Å and 4 Ba (1 at 2.74, 2 at 2.79 and 1 at 2.87 Å)"}, "shortest_distances_of_other_pairs_Å": {"Ba–Ba": 3.62}, "lowest_mixture_of_other_formulas": [{"formula": "Ba3P3N7", "space_group": "P2/c", "share_of_atoms": 0.542, "formation_energy_eV_per_atom": -1.146, "structure_is_by_analogy": true}, {"formula": "Ba5PN5", "space_group": "C2/m", "share_of_atoms": 0.458, "formation_energy_eV_per_atom": -0.903, "structure_is_by_analogy": true}], "energy_above_that_mixture_meV_per_atom": 22}, "notes_on_the_results": {"notes": ["Through its 6 N, Ba shares edges with 5 Ba and 3 P, and corners with 8 Ba (Ba–N–Ba 89 to 180°) and 2 P. Through its 4 N, P shares edges with 6 Ba, and corners with 4 Ba and 2 P (P–N–P 180°).", "The crystal lies 99 meV per atom above another structure of this formula, one built by analogy with a form of Sr₂CrN₃, in space group P-1. That structure has a formation energy of −1.112 eV per atom and 17.2 Å³ per atom, and is listed with 12 atoms in its primitive cell. On its own mesh of k-points, that structure's gap is 2.2 eV in r²SCAN.", "The relaxed crystal is itself among the listed phases, one built by analogy with a form of Mg₂PN₃.", "No moments survive from a start with parallel spins.", "The band gap is indirect, from a point near k = (0, 0.55, 0) to the zone-boundary point k = (1, 0, 0). The least direct gap lies at the zone-boundary point k = (1, 0, 0). Here k is in the reciprocal axes of the conventional cell."]}, "run_times": {"relaxation_and_ground_state": ["The learned potential PET-MAD, first guess at the structure, which DFT may not use (12 atoms): 13 s on 4 vCPUs (AMD EPYC).", "r²SCAN single point, 2 runs (12 atoms): 13 s (48 k-points, spin-polarised) and 14 s (200 k-points) on 4 vCPUs (Intel Xeon).", "r²SCAN relaxation (12 atoms, 48 k-points, 6 steps): 12 s on 4 vCPUs (Intel Xeon).", "r²SCAN single point with band energies, 2 runs (12 atoms, 48 k-points): 8 s (bands at 17 k-points) and 18 s (bands at 59 k-points) on 4 vCPUs (Intel Xeon).", "Together these used 5.2 vCPU-minutes."]}}